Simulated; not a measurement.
{"formula": "Sc2PdS", "space_group": "Cmcm", "property": "Bader charges", "method": {"name": "r²SCAN, with Bader's analysis of the density", "program": "our DFT code", "known_error": "In our tests on over 100 crystals, our DFT code's and VASP's mean charges of an element differed by 0.01 e in the median, and by about 0.3 e at most, in perchlorates, where our DFT code's match a calculation with all the electrons."}, "notes": ["A Bader charge is not an oxidation state: in a salt it's usually smaller, and in an alloy it also counts how the atoms share the space.", "Our own script averages the atoms' charges, and gives any maximum of the density on a bond between two like atoms of a non-metal or metalloid to those atoms.", "Electrons between the atoms, as in an electride, count as an atom's unless the density has a maximum there."], "values": {"mean_charges_e": {"Sc": 1.62, "Pd": -1.64, "S": -1.6}, "mean_basin_volumes_Å3": {"Sc": 11.1, "Pd": 26.5, "S": 24.8}}, "structure": {"cell": {"a": 3.601, "b": 21.443, "c": 3.807}, "sites": [["Sc", "4c", 0, 0.0713, 0.25], ["Sc", "4c", 0, 0.3131, 0.25], ["Pd", "4c", 0, 0.4524, 0.25], ["S", "4c", 0, 0.1925, 0.25]], "relaxed_in": "r²SCAN", "starting_structure": "a guess, made by putting other elements into a known structure and scaling its cell"}, "ground_state": {"method": "r²SCAN", "program": "our DFT code", "energy_above_hull_meV_per_atom": 36, "magnetic_order": "none"}, "run_times": {"this_property": ["Our DFT code, r²SCAN single point with Bader charges (8 atoms, 630 k-points): 32 s on 4 vCPUs (AMD EPYC)."]}}